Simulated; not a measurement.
{"property": "cleavage with guests", "host": "Ru", "host_structure": "hcp", "plane": "(0 0 0 1)", "guest": "Cu on Ru sites", "coverage": "7.9 per nm², which is 1 in 2 of the plane's own cells", "series": ["The cleavage of hcp Ru on (0 0 0 1), with guests on Ru sites, 1 in 2 cells", "The cleavage of hcp Ru on (0 0 0 1), with Cu on Ru sites"], "definition": "The guests lie in an ordered sheet at the cut. The work of separation is the energy to part the crystal at a cut, per unit area, and so is the sum of the two new faces' energies. The rigid one moves the two sides apart with no atom relaxed, and the traction is its slope with the opening. The relaxed work's change for each guest is the guest's energy on the new face less that in the crystal, which is the segregation energy in Rice and Wang's theory of embrittlement. A negative one weakens the crystal. The number of guests is fixed, as in a fast fracture, and every cell is neutral. The relaxed work takes them from their lowest form in the crystal to their lowest on a face, and the rigid one parts the crystal as it has relaxed around them. The rigid values are those of one cut. The cut one layer further along, or one that leaves the guests on the other half, can be weaker. Other defects of the same atoms in the crystal, such as an interstitial guest beside a vacancy, weren't searched, and may be lower. The z axis is the plane's normal, so a slab's upper face is (0 0 0 1).", "method": "r²SCAN in VASP 6.6.1 (a patched build), on 16 sites that are 17.0 Å thick, in a cell of 2.70 × 4.68 Å, with about 12.5 Å of vacuum once they're apart. The learned potential PET-MAD ranked the plane's cuts, of which r²SCAN's lowest was taken, and searched the clean faces for a reconstruction in this cell. It then relaxed the guest from the faces' outermost Ru sites, and from each sort of Ru site in the crystal, in 22 relaxations. r²SCAN relaxed the lowest forms, and every value and structure here is DFT's. In the crystal the plane's lattice and the cell's lean were held, and its height relaxed on the coarser mesh, so the traction at no opening isn't quite zero. The guest was given no moment of its own in its relaxations. In the guest's relaxations, the host's own atoms were given moments only on a face whose clean form has some. Proposed forms in which a layer peels off, or a whole dense plane of a clean face slides onto other sites, were left out, since in a metastable crystal they begin another phase. The slab's middle, with 4 of its atoms, was held as in the crystal. The rest was relaxed on 50 k-points, and the energy is on 150 k-points, with Methfessel–Paxton smearing of 0.16 eV and, where its faces differ, a dipole correction. A relaxation had that only if the slab has a gap and its two vacuum levels differ by over 1 eV. The closed cell has the same points in the plane, and its cut was opened by lengthening its third vector, with fewer points along that as it opens, which can move the curve's tail by up to 3% of the work. All values are from plane waves to 600 eV and the PAW datasets Ru_sv_GW and Cu_GW. Stresses were corrected for the basis's Pulay stress. Moments, parallel on each face, were tried on any d elements among the atoms that lose bonds. A magnetic state is given if it's over 4 meV lower, so where moments are just setting in, a traction can be too high by a few per cent of the peak. PBEsol, RPBE and r²SCAN+rVV10 repeated the key energies, and the traction at r²SCAN's peak, as single points on its structures, strained to their own lattices, but for r²SCAN+rVV10, which is on r²SCAN's. The other functionals had the starting moments of r²SCAN's magnetic states, and tried no others. Bader's charges are from critic2. Neighbours are listed out to 3.22 Å, or to 1.22 times the nearest one's distance if that is more, and gaps are those on the k-mesh. There is no spin–orbit coupling, zero-point motion or temperature.", "known_errors": "On the cases calculated so far, the main method missed its check against published measurements, most of them taken from abstracts or at second hand: against solutes' measured enthalpies of segregation to elements' surfaces, the sign was right in 63 of 69. The size was off by 85% (0.33 eV) at the median of 30, and typically 1.7 times the measured one, and the order was right in 87% of the pairs whose measurements differ by over 30%. In a few tests, a finer k-mesh, a thicker slab or single points in a second code, our DFT code, moved a guest's change in the relaxed work by about 0.01 eV, or under 1% of its cell's work. A harder search of 9 random cases moved none by over 0.01 eV. Those forms are included, but a face, or a guest on a site, may have a lower one too. The changes in the rigid work and the traction depend far more on the guest's form, and on how it lies to the cut: with N in AlN, two equally low forms give the first as 0.0 and −1.0 eV. ", "doubts": ["Some of these results are doubtful; see the notes after them."], "change_in_the_relaxed_work_eV_per_guest": {"r2SCAN": -0.77, "PBEsol": -0.81, "RPBE": -0.78, "r2SCAN+rVV10": -0.8}, "agreement_on_that_change": "The methods agree on the sign. They span 0.04 eV, or 5% of their mean size.", "change_in_the_relaxed_work_percent": {"r2SCAN": -16.9, "PBEsol": -16.8, "RPBE": -19.9, "r2SCAN+rVV10": -15.5}, "change_in_the_rigid_work_eV_per_guest": {"r2SCAN": -0.88, "PBEsol": -0.87, "RPBE": -0.85, "r2SCAN+rVV10": -0.92}, "change_in_the_peak_traction_percent": {"r2SCAN": -16.9, "PBEsol": -16.4, "RPBE": -19.2, "r2SCAN+rVV10": -16.3}, "agreement_on_the_traction's_change": "The methods agree on the sign. They span 2.9 percentage points, or 17% of their mean size.", "relaxed_work_of_separation_J_per_m2": {"with_guests": {"r2SCAN": 4.77, "PBEsol": 5.09, "RPBE": 3.9, "r2SCAN+rVV10": 5.52}, "clean": {"r2SCAN": 5.74, "PBEsol": 6.12, "RPBE": 4.87, "r2SCAN+rVV10": 6.53}}, "peak_traction_GPa": {"with_guests": {"r2SCAN": 32.9, "PBEsol": 35.2, "RPBE": 28.2, "r2SCAN+rVV10": 35.2}, "clean": {"r2SCAN": 39.6, "PBEsol": 42.1, "RPBE": 34.9, "r2SCAN+rVV10": 42.0}}, "cut": {"bonds_broken_in_the_cell": "6 Ru–Ru of 2.64 Å", "outermost_atoms": "2 Ru on both faces", "gap_between_its_atomic_planes_ang": 2.13}, "perfect_crystal_r2SCAN": {"space_group": "P6_3/mmc (194)", "conventional_cell_to_which_the_indices_refer": {"a_ang": 2.704, "c_ang": 4.26, "gamma": 120.0}, "atoms": [{"element": "Ru", "neighbours_ang": "6 Ru at 2.641, 6 Ru at 2.704", "bader_charge_e": 0.0}]}, "guest_in_the_crystal_r2SCAN": {"distance_from_the_cut's_middle_ang": 1.06, "neighbours_ang": "2 Ru at 2.626, 4 Ru at 2.647, 4 Ru at 2.704, 2 Cu at 2.704", "bader_charge_e": 0.07, "expansion_along_the_normal_on_the_coarser_mesh_ang": -0.1, "that_on_the_finer_mesh_estimated_from_its_remaining_stress_ang": -0.05, "starts_on_the_coarser_mesh": [{"start": "one of the search's", "ended": "as the one given"}], "structure": {"cell_ang": [[2.704, 0.0, 0.0], [0.0, 4.684, 0.0], [0.0, 0.0, 16.946]], "atoms_ang": ["Ru -1.352 -0.767 1.052", "Ru -1.352 0.777 3.164", "Ru -1.352 -0.783 5.286", "Ru -1.352 0.781 7.414", "Ru -1.352 -0.783 9.542", "Ru -1.352 0.777 11.664", "Ru -1.352 -0.767 13.776", "Ru 0.000 1.543 1.089", "Ru 0.000 3.126 3.160", "Ru 0.000 1.561 5.292", "Ru 0.000 3.118 7.414", "Ru 0.000 1.561 9.535", "Ru 0.000 3.126 11.668", "Ru 0.000 1.543 13.739", "Ru 0.000 3.130 15.887", "Cu -1.352 0.793 15.887"]}}, "guest_on_a_face_r2SCAN": {"face": "upper", "height_over_the_host's_outermost_atom_ang": 0.11, "neighbours_ang": "3 Ru at 2.638, 4 Ru at 2.706, 2 Cu at 2.704", "bader_charge_e": 0.03, "work_function_eV": {"upper_face": 4.71, "lower_face": 4.99}, "starts_on_the_coarser_mesh": [{"start": "one of the search's", "ended": "as the one given"}], "structure": {"cell_ang": [[2.704, 0.0, 0.0], [0.0, 4.684, 0.0], [0.0, 0.0, 27.4]], "atoms_ang": ["Ru -1.352 -0.782 6.339", "Ru -1.352 0.780 8.383", "Ru -1.352 -0.779 10.516", "Ru -1.352 0.781 12.641", "Ru -1.352 -0.781 14.771", "Ru -1.352 0.773 16.890", "Ru -1.352 -0.752 18.996", "Ru 0.000 1.561 6.337", "Ru 0.000 3.123 8.376", "Ru 0.000 1.564 10.514", "Ru 0.000 3.123 12.641", "Ru 0.000 1.561 14.771", "Ru 0.000 3.125 16.902", "Ru 0.000 1.531 18.994", "Ru 0.000 3.126 21.026", "Cu -1.352 0.788 21.134"]}}, "clean_slab_r2SCAN": {"work_function_eV": 4.99, "largest_move_from_the_crystal's_sites_ang": 0.09}, "rigid_opening_with_guests_r2SCAN": {"columns": ["opening_ang", "energy_J_per_m2", "traction_GPa", "largest_moment_muB"], "rows": ["0 | 0.0 | -0.02 | –", "0.25 | 0.39 | 26.5 | –", "0.45 | 0.98 | 32.3 | 0.6", "0.55 | 1.306 | 32.9 | 0.62", "0.65 | 1.633 | 32.4 | 0.64", "0.9 | 2.397 | 28.5 | 0.64", "1.4 | 3.533 | 17.3 | 0.67", "2.2 | 4.389 | 6.09 | 0.87", "apart | 4.803 | – | 0.93"]}, "rigid_opening_clean_r2SCAN": {"columns": ["opening_ang", "energy_J_per_m2", "traction_GPa"], "rows": ["0 | 0.0 | 0.14", "0.25 | 0.514 | 33.9", "0.45 | 1.261 | 39.5", "0.5 | 1.456 | 39.6", "0.65 | 2.04 | 38.6", "0.9 | 2.95 | 34.0", "1.4 | 4.333 | 21.6", "2.2 | 5.42 | 7.55", "apart | 5.915 | –"]}, "notes_on_the_results": {"doubts": ["From either of two starts, a single point for PBEsol's value kept under half the moments of the state that it repeats, so it may be another magnetic state's.", "From either of two starts, a single point for RPBE's value kept under half the moments of the state that it repeats, so it may be another magnetic state's.", "r²SCAN gave the host's atoms at the faces moments of up to 0.93 μB, though the crystal isn't a magnet. It tends to overstate metals' magnetism."]}, "run_times": ["r²SCAN relaxation of the crystal, in VASP (2 atoms): 491 s on 16 vCPUs (AMD EPYC).", "a search of cuts and their faces on the learned potential PET-MAD (8 atoms): 147 s on 16 vCPUs (AMD EPYC).", "r²SCAN relaxation of a slab, in VASP, 3 runs (8 to 16 atoms): 353 to 1,607 s each on 16 vCPUs (AMD EPYC, Intel Xeon).", "r²SCAN trial of moments, in VASP, 2 runs (8 to 16 atoms): 485 to 1,226 s each on 16 vCPUs (AMD EPYC, Intel Xeon).", "r²SCAN relaxation of a slab, from a shake, in VASP, 2 runs (8 to 16 atoms): 817 to 2,263 s each on 16 vCPUs (AMD EPYC, Intel Xeon).", "a search of faces in a wider cell on the learned potential PET-MAD (16 atoms): 81 s on 16 vCPUs (Intel Xeon).", "a search of a guest's sites on the learned potential PET-MAD (16 atoms): 56 s on 16 vCPUs (AMD EPYC).", "r²SCAN single point of the closed cell, in VASP, 3 runs (16 atoms): 459 to 1,344 s each on 16 vCPUs (AMD EPYC).", "r²SCAN single point of a slab, in VASP, 4 runs (16 atoms): 1,369 to 4,172 s each on 16 vCPUs (AMD EPYC, Intel Xeon).", "r²SCAN single point of a partly opened cut, in VASP, 14 runs (16 atoms): 804 to 5,837 s each on 16 vCPUs (AMD EPYC, Intel Xeon).", "PBEsol relaxation of the crystal, in VASP (2 atoms): 73 s on 16 vCPUs (AMD EPYC).", "PBEsol single point of the closed cell, in VASP, 2 runs (16 atoms): 625 to 629 s each on 16 vCPUs (AMD EPYC).", "PBEsol single point of a slab, in VASP, 5 runs (16 atoms): 465 to 3,252 s each on 16 vCPUs (AMD EPYC, Intel Xeon).", "PBEsol single point of a partly opened cut, in VASP, 3 runs (16 atoms): 540 to 2,648 s each on 16 vCPUs (AMD EPYC, Intel Xeon).", "RPBE relaxation of the crystal, in VASP (2 atoms): 80 s on 16 vCPUs (AMD EPYC).", "RPBE single point of the closed cell, in VASP, 2 runs (16 atoms): 473 to 674 s each on 16 vCPUs (AMD EPYC, Intel Xeon).", "RPBE single point of a slab, in VASP, 5 runs (16 atoms): 535 to 3,333 s each on 16 vCPUs (AMD EPYC).", "RPBE single point of a partly opened cut, in VASP, 3 runs (16 atoms): 650 to 2,407 s each on 16 vCPUs (AMD EPYC).", "r²SCAN+rVV10 single point of the closed cell, in VASP, 2 runs (16 atoms): 840 to 1,015 s each on 16 vCPUs (AMD EPYC, Intel Xeon).", "r²SCAN+rVV10 single point of a slab, in VASP, 4 runs (16 atoms): 740 to 2,716 s each on 16 vCPUs (AMD EPYC, Intel Xeon).", "r²SCAN+rVV10 single point of a partly opened cut, in VASP, 2 runs (16 atoms): 1,207 to 2,640 s each on 16 vCPUs (AMD EPYC).", "r²SCAN relaxation of the crystal with its guest, in VASP (16 atoms): 1,367 s on 16 vCPUs (AMD EPYC)."]}